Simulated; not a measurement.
{"formula": "Sc3Rh2Ge3", "space_group": "Cmcm", "property": "Bader charges", "method": {"name": "r²SCAN, with Bader's analysis of the density", "program": "our DFT code", "known_error": "In our tests on over 100 crystals, our DFT code's and VASP's mean charges of an element differed by 0.01 e in the median, and by about 0.3 e at most, in perchlorates, where our DFT code's match a calculation with all the electrons."}, "notes": ["Sites are numbered by element in the order of the structure's list, and are given only where an element's atoms differ by 0.05 e or more.", "A Bader charge is not an oxidation state: in a salt it's usually smaller, and in an alloy it also counts how the atoms share the space.", "Our own script averages the atoms' charges, and gives any maximum of the density on a bond between two like atoms of a non-metal or metalloid to those atoms.", "Electrons between the atoms, as in an electride, count as an atom's unless the density has a maximum there."], "values": {"mean_charges_e": {"Sc": 1.58, "Rh": -1.14, "Ge": -0.82}, "charges_of_unlike_sites_e": {"Ge1": -1.39, "Ge2": -0.53}, "mean_basin_volumes_Å3": {"Sc": 11.6, "Rh": 21.5, "Ge": 20.8}}, "structure": {"cell": {"a": 4.083, "b": 10.357, "c": 13.265}, "sites": [["Sc", "4c", 0, 0.1576, 0.25], ["Sc", "8f", 0, 0.4224, 0.1123], ["Rh", "8f", 0, 0.2812, 0.5888], ["Ge", "4c", 0, 0.8552, 0.25], ["Ge", "8f", 0, 0.1078, 0.044]], "relaxed_in": "r²SCAN", "starting_structure": "a guess, made by putting other elements into a structure that a learned potential had relaxed, and scaling its cell"}, "ground_state": {"method": "r²SCAN", "program": "our DFT code", "energy_above_hull_meV_per_atom": 30, "magnetic_order": "none"}, "run_times": {"this_property": ["Our DFT code, r²SCAN single point with Bader charges (16 atoms, 324 k-points): 20 s on 16 vCPUs (AMD EPYC)."]}}